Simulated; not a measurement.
{"material": "C2/m Nb₆C₅(11-1) on F-43m InP(110)", "family": "metals on semiconductors and insulators", "design": {"substrate": "InP", "film": "Nb6C5", "fit": 1}, "method": "One abrupt interface between two stoichiometric slabs in vacuum, at 0 K, with the film strained to the substrate. Indices are on the axes of each space group's standard setting. Each crystal was relaxed beforehand in r²SCAN+rVV10 in VASP. The learned potential PET-MAD ranked its faces and endings, and with D3 chose the arrangement, and but for magnetic metals and some other magnets set the film's thinning and inner displacements and each slab's far face, which DFT holds as they are. r²SCAN+rVV10 in our DFT code (PAW, 480 eV, dipole correction) relaxed up to 6 Å on each side of the interface, and the same atoms of each slab alone, for up to three pairs of endings. The values are those of the pair with the highest work of separation less the cost of its two cuts, which is the potential's less what the bare slabs gain in DFT. Band edges are those of the unstrained bulk crystals in HSE06, plus any spin–orbit shift from r²SCAN in VASP, lined up by the atoms' potentials in each slab's middle, and followed to the interface along any field there.", "check_against_measurements": {"summary": "The barriers were compared with published measurements on 249 pairs, whatever face was measured and with a pair's two barriers related by its measured gap, and were 0.45 eV off for electrons and 0.53 for holes (root mean square), with the largest misses on wide gaps. Their differences between two substrates under one metal beat predicting none, though for electrons only narrowly without the gaps of over 5 eV, but those between two metals on one substrate didn't: they were 0.44 eV off against 0.38, though 70% of those measured at 0.2 eV or more had the right sign. The works were compared with those of 62 pairs, mostly from liquid drops on ceramics or glass and then raised by 28% (the median by which the solid metals' calculated surface energies exceed their liquids' measured surface tensions), and were 0.76 J/m² too high on average, most of all on nitrides, SiC and diamond, and their differences were worse than predicting none (1.04 against 0.54 J/m²). The dipole is unchecked. Where two metals' barriers were calculated to differ by 0.65 eV or more, the measured difference was typically a third of that, so a ranking of metals is the calculation's, and may not hold in real contacts. The 25 electron barriers that were calculated at 0.6 eV or less, with 1.5 eV or more for holes, were 0.5 eV too low on average. About a fifth of the library was added after this comparison: most of its magnets, ordered alloys and semimetals, every crystal of over 24 atoms, and those with Pr, Nd or a noble gas. Eleven electron barriers with those metals, seven of them Cr's, were then 0.77 eV off, or 0.43 without Cr on BN, which was 2.2 eV too low. Three more were stopped unfinished.", "properties": {"electron barrier": {"bar": "missed, with an error in a change of substrate of 0.63 eV, against a bar of 0.40 and 1.31 for predicting no change", "least_change_taken_as_resolved": "0.65 eV"}, "hole barrier": {"bar": "missed, with an error in a change of substrate of 0.80 eV, against a bar of 0.40 and 1.71 for predicting no change", "least_change_taken_as_resolved": "0.8 eV"}}, "failed": {"a barrier's change between two metals on one substrate": "an error of 0.44 eV, against a bar of 0.40 and 0.38 for predicting no change", "work of separation": "an error in a change of 1.04 J/m², against a bar of 0.45 and 0.54 for predicting no change"}}, "known_limit": "Against measurements of liquid metals on crystals with a gap, this method's works of separation did worse than predicting no change. They are those of ideal, clean faces, and can be many times the measured ones, above all on diamond, SiC and nitrides. Our DFT code often warns that a k-mesh, which is shifted off Γ, lacks the crystal's symmetry. For 107 bulk crystals with that warning, the HSE06 gaps were within 0.1 eV of VASP's. Its effect on the slabs is untested.", "warnings": ["Nothing tests how far the two crystals would react in time, or whether this interface could be grown. Other faces, endings or oxygen contents can give very different values."], "caution": "Some of these results are doubtful; see the notes after them.", "substrate": {"formula": "InP", "space_group": "F-43m", "lattice_lengths_A": [5.886, 5.886, 5.886], "face": "(110)", "cells_in_the_ending": 1, "outer_planes_before_relaxing": "InP, InP at 2.1 Å", "on_the_relaxed_bare_face": "each element's outermost atom lies at a depth of 0.0 Å for P and 0.7 Å for In", "hse06_gap_eV": 1.38, "r2scan_rvv10_gap_without_spin_orbit_coupling_eV": 1.06, "spin_orbit_coupling_included": true, "bare_ionisation_energy_eV": 5.61, "bare_electron_affinity_eV": 4.23}, "film": {"formula": "Nb6C5", "space_group": "C2/m", "lattice_lengths_A": [5.478, 9.474, 5.469], "face": "(11-1)", "cells_in_the_ending": 1, "outer_planes_before_relaxing": "Nb₂, C₂ at 0.7 Å, Nb₂ at 1.3 Å, C₂ at 2.0 Å", "on_the_relaxed_bare_face": "each element's outermost atom lies at a depth of 0.0 Å for Nb and 0.4 Å for C", "note": "The lattice lengths are the unstrained crystal's, and the bare levels the strained film's.", "bare_work_function_eV": 3.68}, "fit": "3 cells of Nb₆C₅(11-1) on 4 of InP(110), with [112] along [1-1-2], in 98.0 Å² and 187 atoms; the film is strained by +3.8% and −4.7% in the plane and +0.4% along its normal", "values": {"electron_barrier_eV": 0.56, "hole_barrier_eV": 0.82, "work_of_separation_J_per_m2": 2.23, "shortest_distance_across_A": 2.49, "interface_dipole_eV": -1.1}, "standard_errors": {}, "definitions": {"electron_barrier_eV": "The substrate's conduction edge less the Fermi level.", "hole_barrier_eV": "The Fermi level less the substrate's valence edge.", "work_of_separation_J_per_m2": "The energy to part the interface into two relaxed slabs, with the film still strained.", "shortest_distance_across_A": "The shortest distance between an atom of the substrate and one of the film.", "interface_dipole_eV": "How far joining raises the film's levels against the substrate's, from where a common vacuum level puts them."}, "search": ["the learned potential PET-MAD, with D3's dispersion, relaxed 32 placings of 2 pairs of endings, and has a work of separation of 2.28 J/m² for this one", "InP ends, before relaxing and in one cell of its face, in InP, InP at 2.1 Å", "Nb₆C₅ ends, before relaxing and in one cell of its face, in Nb₂, C₂ at 0.7 Å, Nb₂ at 1.3 Å, C₂ at 2.0 Å"], "other_endings": ["in the same DFT with Nb₆C₅ ending in C, Nb₂ at 0.7 Å, C₂ at 1.4 Å, Nb₂ at 2.0 Å, which ranks 0.65 J/m² behind: electron barrier 0.21 eV, hole barrier 1.17 eV, dipole +0.10 eV and work of separation 1.60 J/m², with a bare work function of 4.54 eV for Nb₆C₅ and C–In nearest across (its joined cell's furthest atom, of In, moved 0.76 Å)"], "bonding": "shortest distance across 2.49 Å (Nb–P, the film's atom first); contacts within 1.17 times their covalent radii and 0.7 Å of both atoms' shortest: Nb–P 11.2 per nm² at 2.49–2.86 Å, Nb–In 8.2 per nm² at 2.91–3.27 Å", "structure": {"cell_A": [[4.162, 5.886, 0.0], [-12.486, 5.886, 0.0], [0.0, 0.0, 48.0]], "symbols": "In P In P In P In P In P In P In P In P In P In P In P In P In P In P In P In P In P In P In P In P In P In P In P In P In P In P In P In P In P In P In P In P In P In P In P In P In P In P In P In P In P In P In P In P C Nb Nb C C Nb Nb C C Nb Nb C Nb Nb C C Nb Nb C C Nb Nb C Nb Nb C C Nb Nb C C Nb Nb C Nb Nb C C Nb Nb C C Nb Nb C Nb Nb C C Nb Nb C C Nb Nb C Nb Nb C C Nb Nb C C Nb Nb C Nb Nb C C Nb Nb C C Nb Nb C Nb Nb C C Nb Nb C C Nb Nb C Nb Nb C C Nb Nb C C Nb Nb", "substrate_atoms": 88, "positions_from_the_learned_potential_A": [[-8.33, 5.47, 7.61], [-6.24, 10.12, 6.95], [-6.24, 8.82, 9.17], [-8.32, 7.35, 9.27], [-8.32, 5.87, 11.36], [-6.24, 10.27, 11.3], [-6.24, 8.83, 13.41], [-8.32, 7.36, 13.41], [-8.32, 5.89, 15.49], [-6.24, 10.3, 15.49], [-6.24, 8.83, 17.57], [-8.32, 7.36, 17.57], [-8.32, 5.89, 19.65], [-6.24, 10.3, 19.65], [-6.24, 8.83, 21.73], [-8.32, 7.36, 21.73], [-8.32, 5.83, 23.76], [-6.28, 10.28, 23.85], [-6.29, 8.81, 26.01], [-8.32, 7.19, 25.88], [-8.43, 5.88, 28.12], [-4.46, 8.93, 28.57], [-4.16, 5.47, 7.61], [-6.24, 4.23, 6.95], [-2.08, 8.82, 9.17], [-4.16, 7.35, 9.27], [-4.16, 5.87, 11.36], [-6.24, 4.38, 11.3], [-2.08, 8.83, 13.41], [-4.16, 7.36, 13.41], [-4.16, 5.89, 15.49], [-6.24, 4.41, 15.49], [-2.08, 8.83, 17.57], [-4.16, 7.36, 17.57], [-4.16, 5.89, 19.65], [-6.24, 4.41, 19.65], [-2.08, 8.83, 21.73], [-4.16, 7.36, 21.73], [-4.04, 5.95, 23.82], [-6.16, 4.54, 23.68], [-6.11, 3.25, 25.84], [-4.0, 7.59, 25.78], [-3.39, 6.27, 27.94], [-5.91, 5.17, 27.65], [-8.33, 11.35, 7.61], [2.08, 4.23, 6.95], [-10.4, 8.82, 9.17], [0.0, 1.47, 9.27], [-8.32, 11.75, 11.36], [2.08, 4.38, 11.3], [-10.41, 8.83, 13.41], [0.0, 1.47, 13.41], [0.0, 0.0, 15.49], [2.08, 4.41, 15.49], [-10.41, 8.83, 17.57], [0.0, 1.47, 17.57], [0.0, 0.0, 19.65], [2.08, 4.41, 19.65], [-10.41, 8.83, 21.73], [0.0, 1.47, 21.73], [4.1, 5.86, 23.82], [2.02, 4.34, 23.9], [-10.44, 8.54, 25.86], [-0.09, 1.22, 26.1], [-8.01, 10.85, 27.56], [2.35, 3.39, 28.36], [-0.0, 5.47, 7.61], [-2.08, 4.23, 6.95], [-2.08, 2.93, 9.17], [0.0, 7.35, 9.27], [0.0, 5.87, 11.36], [-2.08, 4.38, 11.3], [-2.08, 2.94, 13.41], [0.0, 7.36, 13.41], [0.0, 5.89, 15.49], [-2.08, 4.41, 15.49], [-2.08, 2.94, 17.57], [0.0, 7.36, 17.57], [0.0, 5.89, 19.65], [-2.08, 4.41, 19.65], [-2.08, 2.94, 21.73], [0.0, 7.36, 21.73], [-0.03, 5.88, 23.78], [-2.06, 4.33, 23.89], [-2.03, 2.95, 26.14], [-0.02, 7.43, 25.78], [-0.54, 5.45, 27.39], [-3.1, 3.09, 28.58], [-2.07, 2.03, 41.05], [-8.13, 9.66, 40.31], [-0.47, 0.93, 40.28], [0.5, 2.73, 39.78], [-11.22, 5.65, 39.89], [-10.13, 7.53, 39.4], [-9.62, 4.55, 38.99], [2.64, 6.46, 38.48], [-9.1, 9.39, 38.45], [-8.12, 11.22, 37.75], [-0.48, 2.43, 37.7], [-6.27, 10.2, 37.09], [1.8, 6.2, 36.42], [-10.0, 9.18, 36.36], [3.48, 5.11, 35.72], [-1.33, 2.17, 35.71], [-7.16, 9.94, 35.18], [0.35, 1.07, 34.92], [1.48, 2.97, 34.4], [-10.28, 5.91, 34.38], [-2.35, 1.83, 33.75], [2.52, 4.82, 33.69], [-0.52, 0.82, 33.0], [0.63, 2.71, 32.38], [-11.15, 5.69, 32.33], [-10.19, 7.52, 31.6], [-9.45, 4.55, 31.64], [2.83, 6.47, 31.11], [-9.09, 9.41, 30.76], [-8.05, 11.26, 30.18], [-0.36, 2.4, 30.27], [-6.3, 10.08, 29.79], [-11.17, 7.22, 29.73], [-3.46, 7.92, 41.05], [-1.2, 3.77, 40.31], [-1.85, 6.82, 40.28], [-5.05, 2.73, 39.78], [-0.12, 5.65, 39.89], [-3.19, 1.65, 39.4], [1.48, 4.55, 38.99], [-2.91, 6.46, 38.48], [-2.17, 3.51, 38.45], [-1.19, 5.33, 37.75], [-1.87, 8.31, 37.7], [0.67, 4.32, 37.09], [-3.75, 6.2, 36.42], [-3.06, 3.3, 36.36], [-2.06, 5.11, 35.72], [-2.72, 8.05, 35.71], [-0.22, 4.05, 35.18], [-1.04, 6.96, 34.92], [-4.07, 2.96, 34.41], [0.83, 5.9, 34.4], [-3.74, 7.72, 33.74], [-3.04, 4.82, 33.71], [-1.92, 6.69, 33.02], [-4.93, 2.7, 32.41], [-0.06, 5.68, 32.37], [-3.24, 1.61, 31.65], [1.66, 4.56, 31.61], [-2.78, 6.43, 31.11], [-2.17, 3.47, 30.85], [-1.15, 5.32, 30.34], [-1.78, 8.26, 30.32], [0.54, 4.23, 29.83], [-0.12, 7.19, 29.82], [-9.01, 7.92, 41.05], [-6.75, 3.77, 40.31], [-7.4, 6.82, 40.28], [-6.44, 8.61, 39.78], [-5.67, 5.65, 39.89], [-4.58, 7.53, 39.4], [-4.07, 4.55, 38.99], [-8.46, 6.46, 38.48], [-3.55, 9.39, 38.45], [-6.74, 5.33, 37.75], [-7.42, 8.31, 37.7], [-4.88, 4.32, 37.09], [-9.3, 6.2, 36.42], [-4.45, 9.18, 36.36], [-7.61, 5.11, 35.72], [-8.27, 8.05, 35.71], [-5.77, 4.05, 35.18], [-6.59, 6.96, 34.92], [-5.47, 8.85, 34.4], [-4.72, 5.9, 34.4], [-9.29, 7.73, 33.74], [-8.6, 4.82, 33.7], [-7.47, 6.71, 33.03], [-6.34, 8.59, 32.37], [-5.61, 5.67, 32.37], [-4.67, 7.48, 31.63], [-3.89, 4.54, 31.65], [-8.32, 6.45, 31.13], [-3.56, 9.32, 30.91], [-6.71, 5.28, 30.44], [-7.33, 8.28, 30.26], [-5.01, 4.2, 29.79], [-5.72, 7.11, 29.76]], "relaxed_positions_A": [[-8.33, 5.47, 7.61], [-6.24, 10.12, 6.95], [-6.24, 8.82, 9.17], [-8.32, 7.35, 9.27], [-8.32, 5.87, 11.36], [-6.24, 10.27, 11.3], [-6.24, 8.83, 13.41], [-8.32, 7.36, 13.41], [-8.32, 5.89, 15.49], [-6.24, 10.3, 15.49], [-6.24, 8.83, 17.57], [-8.32, 7.36, 17.57], [-8.32, 5.89, 19.65], [-6.24, 10.3, 19.65], [-6.24, 8.83, 21.73], [-8.32, 7.36, 21.73], [-8.32, 5.82, 23.75], [-6.27, 10.27, 23.85], [-6.27, 8.75, 25.97], [-8.32, 7.18, 25.88], [-8.52, 5.9, 28.11], [-4.38, 8.94, 28.62], [-4.16, 5.47, 7.61], [-6.24, 4.23, 6.95], [-2.08, 8.82, 9.17], [-4.16, 7.35, 9.27], [-4.16, 5.87, 11.36], [-6.24, 4.38, 11.3], [-2.08, 8.83, 13.41], [-4.16, 7.36, 13.41], [-4.16, 5.89, 15.49], [-6.24, 4.41, 15.49], [-2.08, 8.83, 17.57], [-4.16, 7.36, 17.57], [-4.16, 5.89, 19.65], [-6.24, 4.41, 19.65], [-2.08, 8.83, 21.73], [-4.16, 7.36, 21.73], [-4.03, 5.96, 23.83], [-6.15, 4.55, 23.69], [-6.06, 3.25, 25.84], [-3.96, 7.6, 25.79], [-3.36, 6.22, 27.93], [-5.89, 5.21, 27.64], [-8.33, 11.35, 7.61], [2.08, 4.23, 6.95], [-10.4, 8.82, 9.17], [0.0, 1.47, 9.27], [-8.32, 11.75, 11.36], [2.08, 4.38, 11.3], [-10.41, 8.83, 13.41], [0.0, 1.47, 13.41], [0.0, 0.0, 15.49], [2.08, 4.41, 15.49], [-10.41, 8.83, 17.57], [0.0, 1.47, 17.57], [0.0, 0.0, 19.65], [2.08, 4.41, 19.65], [-10.41, 8.83, 21.73], [0.0, 1.47, 21.73], [4.11, 5.86, 23.82], [2.03, 4.36, 23.89], [-10.43, 8.56, 25.85], [-0.06, 1.22, 26.09], [-8.01, 10.83, 27.51], [2.35, 3.32, 28.39], [-0.0, 5.47, 7.61], [-2.08, 4.23, 6.95], [-2.08, 2.93, 9.17], [0.0, 7.35, 9.27], [0.0, 5.87, 11.36], [-2.08, 4.38, 11.3], [-2.08, 2.94, 13.41], [0.0, 7.36, 13.41], [0.0, 5.89, 15.49], [-2.08, 4.41, 15.49], [-2.08, 2.94, 17.57], [0.0, 7.36, 17.57], [0.0, 5.89, 19.65], [-2.08, 4.41, 19.65], [-2.08, 2.94, 21.73], [0.0, 7.36, 21.73], [-0.05, 5.89, 23.77], [-2.06, 4.33, 23.89], [-1.95, 3.01, 26.2], [0.04, 7.46, 25.76], [-0.36, 5.49, 27.35], [-3.08, 3.05, 28.61], [-2.08, 2.02, 41.08], [-8.14, 9.65, 40.34], [-0.47, 0.93, 40.3], [0.49, 2.72, 39.81], [-11.23, 5.64, 39.91], [-10.14, 7.53, 39.42], [-9.63, 4.54, 39.01], [2.63, 6.45, 38.51], [-9.11, 9.39, 38.48], [-8.13, 11.21, 37.77], [-0.49, 2.42, 37.72], [-6.28, 10.2, 37.12], [1.79, 6.19, 36.44], [-10.0, 9.18, 36.39], [3.48, 5.11, 35.75], [-1.34, 2.16, 35.74], [-7.17, 9.93, 35.2], [0.34, 1.07, 34.95], [1.46, 2.95, 34.42], [-10.3, 5.9, 34.4], [-2.37, 1.82, 33.78], [2.5, 4.8, 33.71], [-0.53, 0.8, 33.02], [0.62, 2.7, 32.4], [-11.17, 5.67, 32.33], [-10.19, 7.5, 31.66], [-9.47, 4.54, 31.66], [2.8, 6.45, 31.13], [-9.12, 9.38, 30.8], [-8.05, 11.28, 30.22], [-0.37, 2.41, 30.33], [-6.32, 10.07, 29.77], [-11.18, 7.21, 29.77], [-3.47, 7.91, 41.08], [-1.2, 3.76, 40.34], [-1.86, 6.81, 40.3], [-5.06, 2.72, 39.81], [-0.13, 5.64, 39.91], [-3.2, 1.64, 39.42], [1.47, 4.54, 39.01], [-2.92, 6.45, 38.51], [-2.17, 3.5, 38.48], [-1.19, 5.33, 37.77], [-1.87, 8.31, 37.72], [0.66, 4.31, 37.12], [-3.76, 6.19, 36.44], [-3.07, 3.29, 36.39], [-2.07, 5.11, 35.75], [-2.72, 8.05, 35.74], [-0.23, 4.05, 35.2], [-1.05, 6.95, 34.95], [-4.08, 2.95, 34.44], [0.82, 5.9, 34.42], [-3.77, 7.72, 33.78], [-3.06, 4.81, 33.74], [-1.93, 6.68, 33.06], [-4.93, 2.69, 32.42], [-0.07, 5.66, 32.39], [-3.27, 1.59, 31.7], [1.66, 4.55, 31.66], [-2.78, 6.41, 31.15], [-2.19, 3.45, 30.91], [-1.16, 5.32, 30.38], [-1.77, 8.28, 30.4], [0.54, 4.23, 29.84], [-0.16, 7.16, 29.84], [-9.02, 7.91, 41.08], [-6.75, 3.76, 40.34], [-7.41, 6.81, 40.3], [-6.45, 8.61, 39.81], [-5.68, 5.64, 39.91], [-4.59, 7.53, 39.42], [-4.08, 4.54, 39.01], [-8.47, 6.45, 38.51], [-3.56, 9.39, 38.48], [-6.74, 5.33, 37.77], [-7.42, 8.31, 37.72], [-4.89, 4.31, 37.12], [-9.31, 6.19, 36.44], [-4.46, 9.18, 36.39], [-7.62, 5.11, 35.75], [-8.27, 8.05, 35.74], [-5.78, 4.05, 35.2], [-6.6, 6.95, 34.95], [-5.48, 8.84, 34.41], [-4.74, 5.9, 34.42], [-9.32, 7.71, 33.77], [-8.62, 4.8, 33.73], [-7.48, 6.7, 33.06], [-6.35, 8.6, 32.37], [-5.62, 5.68, 32.38], [-4.68, 7.47, 31.68], [-3.92, 4.53, 31.69], [-8.31, 6.44, 31.15], [-3.59, 9.33, 30.96], [-6.69, 5.29, 30.45], [-7.32, 8.27, 30.3], [-5.02, 4.19, 29.81], [-5.71, 7.11, 29.77]], "largest_force_eV_per_A": 0.065}, "notes_on_the_results": {"warnings": ["The joined cell has rearranged, moving an atom of P in InP by 2.4 Å, and another search could end elsewhere.", "The crystals have begun to react or mix, and the values include that. These atoms have lost at least half of their shortest bonds to their own crystal, and are bonded to the other: 1 In of InP (from P to Nb)."]}, "run_times": ["structure search with the learned potential PET-MAD and D3 (187 atoms): 250 s on 16 vCPUs (Intel Xeon).", "r²SCAN+rVV10 potentials and edges of a bulk crystal in our DFT code (2 atoms): 13 s on 16 vCPUs (Intel Xeon).", "HSE06 band edges of a bulk crystal in our DFT code (2 atoms): 19 s on 16 vCPUs (Intel Xeon).", "r²SCAN+rVV10 relaxation of a slab in our DFT code, 5 runs (88 to 187 atoms): 59 to 469 s each on 16 vCPUs (AMD EPYC).", "r²SCAN+rVV10 single point of a slab in our DFT code, 2 runs (187 atoms): 344 to 388 s each on 60 vCPUs (AMD EPYC).", "r²SCAN+rVV10 single point of a slab in our DFT code, 3 runs (88 to 99 atoms): 106 to 135 s each on 16 vCPUs (AMD EPYC)."]}